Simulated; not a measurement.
{"formula": "KBi3O4Cl2", "space_group": "Cmcm", "property": "orbital make-up of the electronic states", "method": {"name": "r²SCAN, with Löwdin's projections of the states", "program": "our DFT code", "known_error": "In our tests on 61 crystals, our DFT code and VASP agreed within 0.05 eV on a centre and 1 point on a share nine times in ten, but another choice of orbitals often changes a share by 10 to 60% of itself, and typically moves a centre by 0.1 eV, or by 0.3 for an early metal's d and 0.7 for a metal's p."}, "notes": ["Our DFT code projects the states on free atoms' orbitals, made orthogonal by Löwdin's method, and our own script averages over energy, so counts and shares are approximate.", "A shell's centre is the mean energy of the middle 80% of its filled states, over all its element's atoms, and its marks are the means around their 10% and 90% points. Its count includes its share of the bonds, so a formally empty shell has one too.", "What a shell has below the lowest energy that is counted, as in the 2s bands of N, O and F, is left out, so its count can be short.", "Energies are from the valence-band top, and states are counted down to −12 eV, or −17 for K 3p and Bi 6s. A shell may have gaps between its marks, so its centre is a mean and needn't be a level. Weight in a distant band can pull a mark far out, and the centre too.", "The shares of the highest filled and the lowest empty state are means over any states that are degenerate with them. Those within 0.3 eV can differ, since a flatter band nearby can outweigh that state.", "The rest of the states lies in shells that aren't named, such as most elements' outer s, or in no orbital, as between the atoms. Most metals' empty p shells aren't projected on, so their neighbours' counts and shares take in part of that weight.", "These states are calculated without spin–orbit coupling, which would split Bi 6p.", "The remaining notes are on the crystal's structure and ground state.", "With spin–orbit coupling a gap in r²SCAN is usually too narrow, so it needn't be nearer the real one than the gap without."], "values": {"filled_shells": {"K 3p": {"electrons_per_atom": 6.0, "centre_eV": -11.28, "lower_mark_eV": -11.3, "upper_mark_eV": -11.2}, "Bi 6s": {"electrons_per_atom": 1.7, "centre_eV": -8.1, "lower_mark_eV": -9.9, "upper_mark_eV": -1.0}, "Bi 6p": {"electrons_per_atom": 1.4, "centre_eV": -3.05, "lower_mark_eV": -4.4, "upper_mark_eV": -1.0}, "O 2p": {"electrons_per_atom": 5.0, "centre_eV": -2.19, "lower_mark_eV": -5.5, "upper_mark_eV": -0.6}, "Cl 3p": {"electrons_per_atom": 5.7, "centre_eV": -1.48, "lower_mark_eV": -2.7, "upper_mark_eV": -0.8}}, "shares_within_0.3_eV_of_the_valence_band_top_percent": {"O 2p": 53, "Cl 3p": 20, "Bi 6s": 15, "Bi 6p": 9, "the rest": 2}, "shares_within_0.3_eV_of_the_conduction_band_bottom_percent": {"Bi 6p": 72, "O 2p": 6, "Bi 6s": 4, "Cl 3p": 1, "the rest": 17}, "shares_of_the_highest_filled_state_percent": {"O 2p": 61, "Bi 6s": 17, "Cl 3p": 13, "Bi 6p": 6, "the rest": 3}, "shares_of_the_lowest_empty_state_percent": {"Bi 6p": 76, "Bi 6s": 3, "O 2p": 3, "the rest": 18}}, "structure": {"cell": {"a": 5.581, "b": 12.748, "c": 11.09}, "sites": [["K", "4c", 0, 0.1185, 0.25], ["Bi", "4c", 0, 0.838, 0.25], ["Bi", "8f", 0, 0.3373, 0.0061], ["O", "16h", 0.2354, 0.2455, 0.6191], ["Cl", "4a", 0, 0, 0], ["Cl", "4c", 0, 0.4861, 0.25]], "relaxed_in": "r²SCAN", "starting_structure": "a guess, made by putting other elements into another crystal's structure, and relaxing or resizing it with learned potentials"}, "ground_state": {"method": "r²SCAN", "program": "our DFT code", "energy_above_hull_meV_per_atom": 0, "magnetic_order": "none"}, "notes_on_the_results": {"notes": ["The highest energy at which K 3p holds most of the states is −11.19 eV, and the next band begins 1.05 eV above that.", "The remaining notes are on the crystal's structure and ground state.", "Without spin–orbit coupling, a wide gap in r²SCAN of an oxide of Bi is typically within about 10% of the measured edge of absorption."]}, "run_times": {"this_property": ["Our DFT code, r²SCAN single point with density of states (20 atoms, 75 k-points, 605-point k-mesh for the density of states): 56 s on 16 vCPUs (Intel Xeon)."]}}